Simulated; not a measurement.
{"series": "Adsorption of the hydrides of group 16 on fluorinated α-Al₂O₃(0001), with 15.3 bridging F per nm²", "what_changes": "the element", "about": "These values are gathered from the members' own records, and the series may have further members that aren't given here. A pair of members is compared in the methods that have both. The methods disagree on it if two put it in opposite orders, each by more than any stated margin, and it's otherwise too close to tell if one is within that margin. Signs are counted likewise. A percentage is null where the mean size is within the margin. Agreement between methods doesn't show that they're right.", "quantities": [{"quantity": "adsorption energy, in eV", "methods_and_checks": ["Plane-wave PAW DFT, with one adsorbate in a periodic slab's cell. A learned potential proposed the poses, r²SCAN+rVV10 relaxed the best, and the other functionals took its lowest structure, which they relaxed again on metals and left as it was elsewhere, so another form may be lower in them. Each value is for the lowest structure found in which the adsorbate stays whole, counted from the clean slab and the free adsorbate, and is negative for binding. A member that reacted in every start, or in effect in its lowest structure, is missing. Reactions weren't searched for and no barrier was calculated, so a member with no remark on a lower product may be only metastable too. Members can also differ in their cell, as each one's coverage shows, and unlike surfaces in their slab's thickness and in how fully they're ended."], "members": [{"member": "H2O", "note": "0.7 per nm²; no bond to the surface; its class is unchecked against measurements", "r²SCAN+rVV10": -0.16, "rev-vdW-DF2": -0.12, "RPBE-D3": -0.11, "HSE06-D3": -0.13, "ωB97M-V": -0.15}, {"member": "H2S", "note": "0.7 per nm²; no bond to the surface; its class is unchecked against measurements", "r²SCAN+rVV10": -0.15, "rev-vdW-DF2": -0.14, "RPBE-D3": -0.17, "HSE06-D3": -0.2, "ωB97M-V": -0.16}, {"member": "H2Se", "note": "0.7 per nm²; no bond to the surface; its class is unchecked against measurements", "r²SCAN+rVV10": -0.15, "rev-vdW-DF2": -0.13, "RPBE-D3": -0.17, "HSE06-D3": -0.22, "ωB97M-V": -0.16}], "agreement": {"margin": 0.05, "all methods": {"on_each_member's_sign": {"agree": 3, "disagree": 0}, "on_each_pair's_order": {"agree": 0, "disagree": 0, "too_close_to_tell": 3}}, "rev-vdW-DF2 against r²SCAN+rVV10": {"on_each_member's_sign": {"agree": 3, "disagree": 0}, "on_each_pair's_order": {"agree": 0, "disagree": 0, "too_close_to_tell": 3}, "mean_difference": 0.0233, "mean_absolute_difference_as_percent_of_the_mean_size": 15.2, "mean_absolute_difference_in_changes_between_members_as_percent_of_their_mean_size": null}, "RPBE-D3 against r²SCAN+rVV10": {"on_each_member's_sign": {"agree": 3, "disagree": 0}, "on_each_pair's_order": {"agree": 0, "disagree": 0, "too_close_to_tell": 3}, "mean_difference": 0.00333, "mean_absolute_difference_as_percent_of_the_mean_size": 19.6, "mean_absolute_difference_in_changes_between_members_as_percent_of_their_mean_size": null}, "HSE06-D3 against r²SCAN+rVV10": {"on_each_member's_sign": {"agree": 3, "disagree": 0}, "on_each_pair's_order": {"agree": 0, "disagree": 0, "too_close_to_tell": 3}, "mean_difference": -0.03, "mean_absolute_difference_as_percent_of_the_mean_size": 32.6, "mean_absolute_difference_in_changes_between_members_as_percent_of_their_mean_size": null}, "ωB97M-V against r²SCAN+rVV10": {"on_each_member's_sign": {"agree": 3, "disagree": 0}, "on_each_pair's_order": {"agree": 0, "disagree": 0, "too_close_to_tell": 3}, "mean_difference": -0.00333, "mean_absolute_difference_as_percent_of_the_mean_size": 6.5, "mean_absolute_difference_in_changes_between_members_as_percent_of_their_mean_size": null}}}]}